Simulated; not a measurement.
{"formula": "CuInPoSe", "space_group": "I2_12_12_1", "property": "Bader charges", "method": {"name": "r²SCAN+rVV10, with Bader's analysis of the density", "program": "our DFT code", "known_error": "In our tests on over 100 crystals, our DFT code's and VASP's mean charges of an element differed by 0.01 e in the median, and by about 0.3 e at most, in perchlorates, where our DFT code's match a calculation with all the electrons."}, "notes": ["A Bader charge is not an oxidation state: in a salt it's usually smaller, and in an alloy it also counts how the atoms share the space.", "Our own script averages the atoms' charges, and gives any maximum of the density on a bond between two like atoms of a non-metal or metalloid to those atoms.", "Electrons between the atoms, as in an electride, count as an atom's unless the density has a maximum there.", "The values leave out spin–orbit coupling.", "The remaining notes are on the crystal's structure and ground state.", "Nearly all the compounds of Po from which the hull is built are copies of like elements' compounds, so a missing competing phase is likelier than usual.", "r²SCAN+rVV10 puts Cu's and Ag's filled d levels too high, so such a compound's gap is typically 0.6 to 1.1 eV too narrow, and can close."], "values": {"mean_charges_e": {"Cu": 0.29, "In": 0.84, "Po": -0.36, "Se": -0.77}, "mean_basin_volumes_Å3": {"Cu": 17.0, "In": 24.4, "Po": 40.3, "Se": 31.6}}, "structure": {"cell": {"a": 6.086, "b": 6.076, "c": 12.26}, "sites": [["Cu", "4c", 0, 0.25, 0.1509], ["In", "4c", 0, 0.25, 0.6301], ["Po", "4b", 0.25, 0.4501, 0], ["Se", "4a", 0.2302, 0, 0.25]], "relaxed_in": "r²SCAN+rVV10", "starting_structure": "a guess, made by putting other elements into another crystal's structure, with its cell estimated from like compounds, by learned potentials and a fit to DFT's volumes"}, "ground_state": {"method": "r²SCAN+rVV10", "program": "our DFT code", "energy_above_hull_meV_per_atom": 60, "magnetic_order": "none"}, "run_times": {"this_property": ["Our DFT code, r²SCAN+rVV10 single point with Bader charges (8 atoms, 432 k-points): 32 s on 16 vCPUs (Intel Xeon)."]}}